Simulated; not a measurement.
{"series": "Solutes and the host's own atoms diffusing along the Σ5 (210)[001] symmetric tilt boundary of Ta (bcc)", "what_changes": "the moving element", "about": "These values are gathered from the members' own records, and the series may have further members that aren't given here. A pair of members is compared in the methods that have both. The methods disagree on it if two put it in opposite orders, each by more than any stated margin, and it's otherwise too close to tell if one is within that margin. Signs are counted likewise. A percentage is null where the mean size is within the margin. Agreement between methods doesn't show that they're right.", "quantities": [{"quantity": "activation energy in the easiest direction, in eV", "methods_and_checks": ["r²SCAN forms and saddles in the DFT code, from a learned potential's search, with the other methods as single points on those structures, scaled to their own lattices. They're at 0 K, with one defect in a small periodic cell. Each activation energy counts from the lowest state in its own cell, so a boundary that binds the mover can have a higher one than the crystal and still carry more. H, B, C, N and O were made to travel only as interstitials. This sort missed its lab check, of activation energies in metals. Differences between guests in one metal were off by 0.41 eV, or 148% of their measured size. Differences between metals' self-diffusion were off by 0.50 eV, or 54% of their measured size. Most guests' measurements are of the triple product, which includes segregation, and were compared with the route's top over the guest in the perfect crystal. The median of three of our higher-energy boundaries stood for a polycrystal. Each was taken in its easiest direction, though a real polycrystal needs the harder ones too."], "members": [{"member": "N", "r²SCAN": 2.01, "PBEsol": 1.99, "RPBE": 1.84}, {"member": "O", "r²SCAN": 1.53, "PBEsol": 1.49, "RPBE": 1.29}, {"member": "Cu", "r²SCAN": 2.58, "PBEsol": 2.66, "RPBE": 2.52}, {"member": "Ta's own atoms", "r²SCAN": 2.02, "PBEsol": 1.75, "RPBE": 1.82}], "agreement": {"margin": 0.05, "all methods": {"on_each_member's_sign": {"agree": 4, "disagree": 0}, "on_each_pair's_order": {"agree": 5, "disagree": 0, "too_close_to_tell": 1}}, "PBEsol against r²SCAN": {"on_each_member's_sign": {"agree": 4, "disagree": 0}, "on_each_pair's_order": {"agree": 5, "disagree": 0, "too_close_to_tell": 1}, "mean_difference": -0.0625, "mean_absolute_difference_as_percent_of_the_mean_size": 5.0, "mean_absolute_difference_in_changes_between_members_as_percent_of_their_mean_size": 33.9}, "RPBE against r²SCAN": {"on_each_member's_sign": {"agree": 4, "disagree": 0}, "on_each_pair's_order": {"agree": 5, "disagree": 0, "too_close_to_tell": 1}, "mean_difference": -0.167, "mean_absolute_difference_as_percent_of_the_mean_size": 8.2, "mean_absolute_difference_in_changes_between_members_as_percent_of_their_mean_size": 18.0}}}, {"quantity": "segregation energy of the lowest state, in eV (negative where it's bound)", "methods_and_checks": ["r²SCAN forms and saddles in the DFT code, from a learned potential's search, with the other methods as single points on those structures, scaled to their own lattices. They're at 0 K, with one defect in a small periodic cell. Each activation energy counts from the lowest state in its own cell, so a boundary that binds the mover can have a higher one than the crystal and still carry more. H, B, C, N and O were made to travel only as interstitials. This sort missed its lab check, of activation energies in metals. Differences between guests in one metal were off by 0.41 eV, or 148% of their measured size. Differences between metals' self-diffusion were off by 0.50 eV, or 54% of their measured size. Most guests' measurements are of the triple product, which includes segregation, and were compared with the route's top over the guest in the perfect crystal. The median of three of our higher-energy boundaries stood for a polycrystal. Each was taken in its easiest direction, though a real polycrystal needs the harder ones too."], "members": [{"member": "N", "r²SCAN": -0.69, "PBEsol": -0.76, "RPBE": -0.65}, {"member": "O", "r²SCAN": -0.63, "PBEsol": -0.7, "RPBE": -0.6}, {"member": "Cu", "r²SCAN": -0.82, "PBEsol": -0.76, "RPBE": -0.73}], "agreement": {"margin": 0.05, "all methods": {"on_each_member's_sign": {"agree": 3, "disagree": 0}, "on_each_pair's_order": {"agree": 1, "disagree": 0, "too_close_to_tell": 2}}, "PBEsol against r²SCAN": {"on_each_member's_sign": {"agree": 3, "disagree": 0}, "on_each_pair's_order": {"agree": 2, "disagree": 0, "too_close_to_tell": 1}, "mean_difference": -0.0267, "mean_absolute_difference_as_percent_of_the_mean_size": 9.3, "mean_absolute_difference_in_changes_between_members_as_percent_of_their_mean_size": 68.4}, "RPBE against r²SCAN": {"on_each_member's_sign": {"agree": 3, "disagree": 0}, "on_each_pair's_order": {"agree": 2, "disagree": 0, "too_close_to_tell": 1}, "mean_difference": 0.0533, "mean_absolute_difference_as_percent_of_the_mean_size": 7.5, "mean_absolute_difference_in_changes_between_members_as_percent_of_their_mean_size": 31.6}}}, {"quantity": "activation energy in the easiest direction less the perfect crystal's, in eV", "methods_and_checks": ["r²SCAN forms and saddles in the DFT code, from a learned potential's search, with the other methods as single points on those structures, scaled to their own lattices. They're at 0 K, with one defect in a small periodic cell. Each activation energy counts from the lowest state in its own cell, so a boundary that binds the mover can have a higher one than the crystal and still carry more. H, B, C, N and O were made to travel only as interstitials. This sort missed its lab check, of activation energies in metals. Differences between guests in one metal were off by 0.41 eV, or 148% of their measured size. Differences between metals' self-diffusion were off by 0.50 eV, or 54% of their measured size. Most guests' measurements are of the triple product, which includes segregation, and were compared with the route's top over the guest in the perfect crystal. The median of three of our higher-energy boundaries stood for a polycrystal. Each was taken in its easiest direction, though a real polycrystal needs the harder ones too."], "members": [{"member": "N", "r²SCAN": 0.46, "PBEsol": 0.44, "RPBE": 0.45}, {"member": "O", "r²SCAN": 0.46, "PBEsol": 0.45, "RPBE": 0.4}, {"member": "Cu", "r²SCAN": -0.28, "PBEsol": -0.47, "RPBE": -0.43}, {"member": "Ta's own atoms", "r²SCAN": -1.87, "PBEsol": -2.09, "RPBE": -1.76}], "agreement": {"margin": 0.05, "all methods": {"on_each_member's_sign": {"agree": 4, "disagree": 0}, "on_each_pair's_order": {"agree": 5, "disagree": 0, "too_close_to_tell": 1}}, "PBEsol against r²SCAN": {"on_each_member's_sign": {"agree": 4, "disagree": 0}, "on_each_pair's_order": {"agree": 5, "disagree": 0, "too_close_to_tell": 1}, "mean_difference": -0.11, "mean_absolute_difference_as_percent_of_the_mean_size": 14.3, "mean_absolute_difference_in_changes_between_members_as_percent_of_their_mean_size": 10.3}, "RPBE against r²SCAN": {"on_each_member's_sign": {"agree": 4, "disagree": 0}, "on_each_pair's_order": {"agree": 5, "disagree": 0, "too_close_to_tell": 1}, "mean_difference": -0.0275, "mean_absolute_difference_as_percent_of_the_mean_size": 10.7, "mean_absolute_difference_in_changes_between_members_as_percent_of_their_mean_size": 10.7}}}, {"quantity": "activation energy of that mover's dilute flux in the easiest direction less the perfect crystal's, in eV (with the segregation energy counted)", "methods_and_checks": ["r²SCAN forms and saddles in the DFT code, from a learned potential's search, with the other methods as single points on those structures, scaled to their own lattices. They're at 0 K, with one defect in a small periodic cell. Each activation energy counts from the lowest state in its own cell, so a boundary that binds the mover can have a higher one than the crystal and still carry more. H, B, C, N and O were made to travel only as interstitials. This sort missed its lab check, of activation energies in metals. Differences between guests in one metal were off by 0.41 eV, or 148% of their measured size. Differences between metals' self-diffusion were off by 0.50 eV, or 54% of their measured size. Most guests' measurements are of the triple product, which includes segregation, and were compared with the route's top over the guest in the perfect crystal. The median of three of our higher-energy boundaries stood for a polycrystal. Each was taken in its easiest direction, though a real polycrystal needs the harder ones too."], "members": [{"member": "N", "r²SCAN": -0.23, "PBEsol": -0.32, "RPBE": -0.2}, {"member": "O", "r²SCAN": -0.17, "PBEsol": -0.25, "RPBE": -0.2}, {"member": "Cu", "r²SCAN": -1.09, "PBEsol": -1.24, "RPBE": -1.16}], "agreement": {"margin": 0.05, "all methods": {"on_each_member's_sign": {"agree": 3, "disagree": 0}, "on_each_pair's_order": {"agree": 2, "disagree": 0, "too_close_to_tell": 1}}, "PBEsol against r²SCAN": {"on_each_member's_sign": {"agree": 3, "disagree": 0}, "on_each_pair's_order": {"agree": 3, "disagree": 0}, "mean_difference": -0.107, "mean_absolute_difference_as_percent_of_the_mean_size": 21.5, "mean_absolute_difference_in_changes_between_members_as_percent_of_their_mean_size": 7.6}, "RPBE against r²SCAN": {"on_each_member's_sign": {"agree": 3, "disagree": 0}, "on_each_pair's_order": {"agree": 2, "disagree": 0, "too_close_to_tell": 1}, "mean_difference": -0.0233, "mean_absolute_difference_as_percent_of_the_mean_size": 8.7, "mean_absolute_difference_in_changes_between_members_as_percent_of_their_mean_size": 10.9}}}]}